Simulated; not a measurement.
{"property": "energy of slip along a plane", "host": "Au", "host_structure": "fcc", "slip": "slip by 1/6[1 1 -2] on (1 1 1), beside an intrinsic fault, as in twinning", "series": ["The slip by 1/6[1 1 -2] on (1 1 1), beside an intrinsic fault, as in twinning in fcc crystals", "Slip in fcc Au"], "definition": "It's the generalised stacking-fault energy: the excess over the perfect crystal, for each unit of area, as the crystal above a plane slips on that below. Its highest value is the unstable fault energy, and isn't a dislocation's Peierls barrier. On the straight path the atoms and the cell relax only along the normal. No atom relaxes along the vector, and the plane keeps its smallest cell, so a lower route may exist.", "method": "r²SCAN, with plane waves and PAW, in a leaning periodic cell of 9 atoms with no vacuum, and one slip plane in its 21 Å. The learned potential PET-MAD mapped 77 shifts, up to 0.6 Å to either side of the straight path. It found no route over 4% lower, and r²SCAN's top fell by under 2% when it was shaken and freed sideways. The plane waves faded out smoothly about a cutoff of 420 eV, with Gaussian smearing of 0.2 eV, and energies are taken to zero width. It was relaxed on 16×16×2 (generalised) k-points, and its energy is on 29×29×4 (generalised). The DFT code's search for lower electronic states ran on each final structure, and included magnetic ones. PBEsol, RPBE and LDA repeated the highest points and the end as single points on r²SCAN's structures, at 330, 330 and 330 eV. The structures were scaled by 0.990 for PBEsol, 1.018 for RPBE and 0.981 for LDA, which brings the pure host to that functional's own volume. There is no spin–orbit coupling, and no vibration or temperature. Neighbours are listed out to 3.56 Å, or to 1.22 times the nearest one's distance if that is more.", "known_errors": "The energy of slip hasn't been checked against measurements. Cells half as long again moved six curves' tops by 0.3% on average. A search on a wider grid, with about four times the points, found no lower unbroken path for any of 20 curves drawn at random.", "geometry_r2SCAN": {"vector_in_the_printed_cells_ang": [1.458, 0.842, 0.0], "its_length_ang": 1.684, "gap_between_the_atomic_planes_ang": 2.381}, "straight_path": {"highest_energy_mJ_per_m2": {"r2SCAN": 90.4, "PBEsol": 106, "RPBE": 77.8, "LDA": 107}, "agreement": "The methods agree on the sign. They span 29.2, or 31% of their mean size.", "its_share_of_the_vector": 0.5, "steepest_slope_r2SCAN_GPa": 1.11, "curve_r2SCAN": {"share_of_the_vector": [0.0, 0.1, 0.2, 0.3, 0.4, 0.5, 0.6, 0.7, 0.8, 0.9, 1.0], "energy_mJ_per_m2": [31.0, 41.0, 58.9, 75.6, 86.6, 90.4, 86.7, 75.7, 58.9, 41.0, 31.4], "restoring_stress_GPa": [0.0, 0.92, 1.09, 0.84, 0.44, 0.0, -0.43, -0.83, -1.09, -0.92, 0.0], "expansion_along_the_normal_ang": [0.04, 0.06, 0.08, 0.1, 0.11, 0.12, 0.11, 0.1, 0.08, 0.06, 0.04], "shortest_distance_across_the_plane_ang": ["Au–Au 2.93", "Au–Au 2.89", "Au–Au 2.87", "Au–Au 2.86", "Au–Au 2.86", "Au–Au 2.86", "Au–Au 2.86", "Au–Au 2.86", "Au–Au 2.87", "Au–Au 2.89", "Au–Au 2.93"]}, "at_the_highest_point_r2SCAN": {"on_the_coarser_mesh_mJ_per_m2": 106, "nearest_inequivalent_atoms": [{"element": "Au", "height_ang": -3.63, "neighbours_ang": "6 Au at 2.916, 3 Au at 2.926, 3 Au at 2.934", "bader_charge_e": 0.0}, {"element": "Au", "height_ang": -1.23, "neighbours_ang": "2 Au at 2.855, 6 Au at 2.916, 3 Au at 2.934, 2 Au at 3.522", "bader_charge_e": 0.0}, {"element": "Au", "height_ang": 1.23, "neighbours_ang": "2 Au at 2.855, 6 Au at 2.916, 3 Au at 2.924, 2 Au at 3.522", "bader_charge_e": 0.0}, {"element": "Au", "height_ang": 3.62, "neighbours_ang": "9 Au at 2.916, 3 Au at 2.924", "bader_charge_e": 0.0}], "cell_ang": [[2.916, 0.0, 0.0], [1.458, 2.526, 0.0], [-0.729, 1.263, 21.549]], "atoms_ang": ["Au 1.458 0.842 1.122", "Au 2.916 1.684 3.503", "Au 1.458 2.526 5.897", "Au 2.916 1.684 8.299", "Au 2.187 2.947 10.754", "Au 2.187 1.263 13.144", "Au 0.729 2.105 15.526", "Au 2.187 2.947 17.908", "Au 2.187 1.263 20.289"]}}, "energy_at_the_straight_path's_end_mJ_per_m2": {"r2SCAN": 31.4, "PBEsol": 33.2, "RPBE": 25.4, "LDA": 33.6}, "perfect_crystal_r2SCAN": {"space_group": "Fm-3m (225)", "unstrained_cell_to_which_the_indices_refer": {"a_ang": 4.124, "b_ang": 4.124, "c_ang": 4.124, "alpha": 90.0, "beta": 90.0, "gamma": 90.0}, "bulk_modulus_at_fixed_shape_and_sites_GPa": 154, "atoms": [{"element": "Au", "neighbours_ang": "12 Au at 2.916", "bader_charge_e": 0.0}]}, "run_times": ["r²SCAN relaxation of the perfect crystal, in the DFT code (1 atoms): 12 s on 8 vCPUs (AMD EPYC).", "a search of paths of slip on the learned potential PET-MAD (5 atoms): 14 s on 16 vCPUs (AMD EPYC).", "r²SCAN single points of the perfect crystal, in the DFT code (9 atoms): 117 s on 8 vCPUs (AMD EPYC).", "r²SCAN relaxations and single points along a slip, in the DFT code (9 atoms): 1,375 s on 16 vCPUs (AMD EPYC).", "r²SCAN relaxations and single points along a slip, in the DFT code, in which at least one calculation stopped for want of memory (9 atoms): 874 s on 16 vCPUs (Intel Xeon).", "PBEsol search for the perfect crystal's volume, in the DFT code (1 atoms): 5 s on 8 vCPUs (AMD EPYC).", "PBEsol single points on r²SCAN's structures, in the DFT code (9 atoms): 185 s on 16 vCPUs (Intel Xeon).", "RPBE search for the perfect crystal's volume, in the DFT code (1 atoms): 5 s on 8 vCPUs (AMD EPYC).", "RPBE single points on r²SCAN's structures, in the DFT code (9 atoms): 178 s on 16 vCPUs (Intel Xeon).", "LDA search for the perfect crystal's volume, in the DFT code (1 atoms): 4 s on 8 vCPUs (AMD EPYC).", "LDA single points on r²SCAN's structures, in the DFT code (9 atoms): 163 s on 16 vCPUs (Intel Xeon)."]}